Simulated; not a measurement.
{"formula": "Zr3SnS", "space_group": "Pnma", "property": "plasma frequency and Fermi velocity", "method": {"name": "r²SCAN", "program": "The DFT code and BoltzTraP2 26.3.1", "known_error": "In our tests on 28 metals, its plasma frequencies missed the measured ones by 13% in the median and were mostly too high, most of all in the magnets Fe and FeSn, at 1.7 and 2.6 times the measured."}, "notes": ["BoltzTraP2 interpolated the bands from 1598 irreducible k-points. The sums over the Fermi surface are at 300 K, without spin–orbit coupling. The plasma frequency is Drude's, unscreened. All electrons are taken to have one mean free path λ, which isn't calculated. Correlations that make electrons heavier are left out."], "structure": {"cell": {"a": 8.195, "b": 3.755, "c": 13.5}, "sites": [["Zr", "4c", 0.0254, 0.25, 0.1137], ["Zr", "4c", 0.1545, 0.25, 0.5056], ["Zr", "4c", 0.3039, 0.25, 0.7801], ["Sn", "4c", 0.4194, 0.25, 0.1726], ["S", "4c", 0.1605, 0.25, 0.9446]], "relaxed_in": "r²SCAN", "starting_structure": "a guess, made by putting other elements into another crystal's structure, and relaxing or resizing it with learned potentials"}, "values": {"plasma_frequency_eV": 2.11, "rms_fermi_velocity_1e5_m_per_s": 3.0, "resistivity_times_mean_free_path_1e-16_ohm_m2": 35.5, "lowest_plasma_frequency_eV": 1.87, "highest_plasma_frequency_eV": 2.43, "resistivity_times_mean_free_path_along_best_axis_1e-16_ohm_m2": 26.1, "resistivity_times_mean_free_path_along_worst_axis_1e-16_ohm_m2": 43.8}, "ground_state": {"method": "r²SCAN", "program": "dft", "energy_above_hull_meV_per_atom": 5, "magnetic_order": "none"}, "notes_on_the_results": {"notes": ["The plasma frequency is 2.43 eV along b, 1.98 along c and 1.87 along a, with a root mean square of 2.11. On their own k-mesh, these sums have 0.39 states per eV and atom at the Fermi level.", "The resistivity times λ is 26.1 × 10⁻¹⁶ Ω m² along b, 42.8 along a and 43.8 along c, with a harmonic mean of 35.5."]}, "run_times": {"this_property": ["r²SCAN single point with band energies, 10 runs (20 atoms, 165 k-points): from 10 s (bands at 42 k-points) to 3.5 min (bands at 799 k-points) on 16 vCPUs, summing to 10 min.", "BoltzTraP2, band interpolation and Boltzmann transport, 5 runs (20 atoms, 15 bands): from 3 s (42 irreducible k-points) to 14 s (1,598 irreducible k-points) on 4 vCPUs (AMD EPYC), summing to 28 s.", "Together these used 2.8 vCPU-hours."]}}